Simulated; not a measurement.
{"series": "Substitutional Pt at the 1/2⟨110⟩ edge dislocation in fcc elements", "what_changes": "the host", "about": "These values are gathered from the members' own records, and the series may have further members that aren't given here. A pair of members is compared in the methods that have both. The methods disagree on it if two put it in opposite orders, each by more than any stated margin, and it's otherwise too close to tell if one is within that margin. Signs are counted likewise. A percentage is null where the mean size is within the margin. Agreement between methods doesn't show that they're right.", "quantities": [{"quantity": "the binding energy at the best place found, in eV (positive for attraction)", "methods_and_checks": ["Plane-wave PAW DFT, on periodic arrays of dislocations 1 to 4 nm apart. PBEsol relaxed the structures, or RPBE those of Fe, Co and Ni, and the other methods are single points. This kind of calculation narrowly missed its check against measurements. r²SCAN gave 9 of 13 bindings within a factor of 1.5 (median error 18%), while H in Al, N in Fe, O in Ta and Ag in Al were 36 to 70% too weak. Differences between like cases had 13 of 16 signs right, but a median error of 53%, where 50% was allowed. That covers only the hosts Al, Fe, Ni, Cu, Ag, Ta and W."], "members": [{"member": "Al", "PBEsol": 0.26, "r²SCAN": 0.26}, {"member": "Ni"}, {"member": "Cu", "RPBE": 0.08}, {"member": "Rh", "PBEsol": 0.13, "r²SCAN": 0.13, "RPBE": 0.12}, {"member": "Pd", "note": "Its record lists doubts.", "PBEsol": 0.0, "RPBE": 0.01}, {"member": "Ag", "PBEsol": 0.04, "r²SCAN": 0.02, "RPBE": 0.03}, {"member": "Ir"}, {"member": "Au", "note": "Its record lists doubts.", "PBEsol": 0.02, "r²SCAN": 0.02, "RPBE": 0.01}]}]}